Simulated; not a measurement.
{"formula": "Cs7TaP4", "space_group": "Pmn2_1", "property": "Bader charges", "method": {"name": "r²SCAN+rVV10, with Bader's analysis of the density", "program": "our DFT code", "known_error": "In our tests on over 100 crystals, our DFT code's and VASP's mean charges of an element differed by 0.01 e in the median, and by about 0.3 e at most, in perchlorates, where our DFT code's match a calculation with all the electrons."}, "notes": ["Sites are numbered by element in the order of the structure's list, and are given only where an element's atoms differ by 0.05 e or more.", "A Bader charge is not an oxidation state: in a salt it's usually smaller, and in an alloy it also counts how the atoms share the space.", "Our own script averages the atoms' charges, and gives any maximum of the density on a bond between two like atoms of a non-metal or metalloid to those atoms.", "The values leave out spin–orbit coupling.", "The remaining notes are on the crystal's structure and ground state.", "The gap in r²SCAN+rVV10 is typically 20 to 30% too narrow, by our tests."], "structure": {"cell": {"a": 10.689, "b": 9.789, "c": 8.638}, "sites": [["Cs", "2a", 0, 0.0303, 0], ["Cs", "2a", 0, 0.3471, 0.2062], ["Cs", "2a", 0, 0.9063, 0.4686], ["Cs", "4b", 0.2033, 0.5388, 0.4847], ["Cs", "4b", 0.2098, 0.1737, 0.6676], ["Ta", "2a", 0, 0.6767, 0.8694], ["P", "2a", 0, 0.4387, 0.7978], ["P", "2a", 0, 0.6859, 0.1468], ["P", "4b", 0.1864, 0.7974, 0.7811]], "relaxed_in": "r²SCAN+rVV10", "starting_structure": "a guess, made by putting other elements into another crystal's structure, and relaxing or resizing it with learned potentials"}, "values": {"mean_charges_e": {"Cs": 0.69, "Ta": 1.56, "P": -1.59}, "charges_of_unlike_sites_e": {"P1": -1.58, "P2": -1.55, "P3": -1.62}, "mean_basin_volumes_Å3": {"Cs": 38.5, "Ta": 16.9, "P": 41.4}}, "ground_state": {"method": "r²SCAN+rVV10", "program": "our DFT code", "energy_above_hull_meV_per_atom": 0, "magnetic_order": "none"}, "run_times": {"this_property": ["Our DFT code, r²SCAN+rVV10 single point with Bader charges (24 atoms, 54 k-points): 33 s on 16 vCPUs (Intel Xeon)."]}}